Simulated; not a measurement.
{"formula": "NiPdAs", "space_group": "Pnma", "property": "plasma frequency and Fermi velocity", "method": {"name": "r²SCAN", "program": "The DFT code and BoltzTraP2 26.3.1", "known_error": "In our tests on 28 metals, its plasma frequencies missed the measured ones by 13% in the median and were mostly too high, most of all in the magnets Fe and FeSn, at 1.7 and 2.6 times the measured."}, "notes": ["BoltzTraP2 interpolated the bands from 1380 irreducible k-points. The sums over the Fermi surface are at 300 K, without spin–orbit coupling. The plasma frequency is Drude's, unscreened. All electrons are taken to have one mean free path λ, which isn't calculated. Correlations that make electrons heavier are left out."], "values": {"plasma_frequency_eV": 4.28, "rms_fermi_velocity_1e5_m_per_s": 4.15, "resistivity_times_mean_free_path_1e-16_ohm_m2": 11.8, "lowest_plasma_frequency_eV": 4.08, "highest_plasma_frequency_eV": 4.63, "resistivity_times_mean_free_path_along_best_axis_1e-16_ohm_m2": 10.9, "resistivity_times_mean_free_path_along_worst_axis_1e-16_ohm_m2": 12.6}, "structure": {"cell": {"a": 8.106, "b": 3.537, "c": 5.899}, "sites": [["Ni", "4c", 0.1128, 0.25, 0.0148], ["Pd", "4c", 0.4157, 0.25, 0.8528], ["As", "4c", 0.3426, 0.25, 0.2673]], "relaxed_in": "r²SCAN", "starting_structure": "a guess, made by putting other elements into another crystal's structure, and relaxing or resizing it with learned potentials"}, "ground_state": {"method": "r²SCAN", "program": "dft", "energy_above_hull_meV_per_atom": 0, "magnetic_order": "none"}, "notes_on_the_results": {"notes": ["The plasma frequency is 4.63 eV along b, 4.12 along c and 4.08 along a, with a root mean square of 4.28. On their own k-mesh, these sums have 0.57 states per eV and atom at the Fermi level.", "The resistivity times λ is 10.9 × 10⁻¹⁶ Ω m² along b, 12.1 along a and 12.6 along c, with a harmonic mean of 11.8."]}, "run_times": {"this_property": ["r²SCAN single point with band energies, 8 runs (12 atoms, 270 k-points): from 11 s (bands at 224 k-points) to 39 s (bands at 320 k-points) on 16 vCPUs, summing to 3.0 min.", "BoltzTraP2, band interpolation and Boltzmann transport, 4 runs (12 atoms, 7 bands): from 3 s (90 irreducible k-points) to 12 s (1,380 irreducible k-points) on 4 vCPUs (AMD EPYC), summing to 25 s.", "Together these used 50 vCPU-minutes."]}}